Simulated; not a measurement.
{"series": "Selective deposition: Hf(NEtMe)₄ [tetrakis(ethylmethylamido)hafnium] on a layer of pyridine on each surface", "what_changes": "the surface", "about": "These values are gathered from the members' own records, and the series may have further members that aren't given here. A pair of members is compared in the methods that have both. The methods disagree on it if two put it in opposite orders, each by more than any stated margin, and it's otherwise too close to tell if one is within that margin. Signs are counted likewise. A percentage is null where the mean size is within the margin. Agreement between methods doesn't show that they're right.", "quantities": [{"quantity": "the whole precursor's adsorption energy on the full layer, in eV", "methods_and_checks": ["Plane-wave PAW DFT on slabs in the DFT code. Learned potentials proposed the structures, r²SCAN+rVV10 converged them, and any other method is a single point on those. Energies have no zero-point terms. Each member has the fastest of its searched reactions, by transition-state theory at 250 °C and 10 Pa, so the sort can change along the series. A product can fall back until its by-product leaves, or until a further step uses it up, which is assumed to take a second. An H atom that splits off an arriving molecule on a metal is assumed not to return. The layer is one packing in a small periodic cell, on an ideal slab, and a missing molecule repeats in every cell. A real layer has a range of gaps, and boundaries and dirt, and can spread aside to make room. A co-reactant can also change it, as by hydrolysing a silane's remaining ligands. So these numbers don't say whether a real film grows. No barrier in a layer has been checked against a measurement. Forty cases on layers were searched again, from another seed and with twice the effort. In r²SCAN+rVV10, 76 bound states moved by 0.06 eV on average (5% of the binding), and three were lower by 0.2 to 0.9 eV. 126 reactions' tops moved by 0.15 eV (13% of their mean distance from the gas's level): 12 were lower by 0.2 to 1.3 eV, and 14 higher by 0.2 to 1.0. So the fastest rate at 250 °C moved over a hundredfold on 17 of 75 faces. Both searches share their potentials and their rules for sites, and can miss the same path. These are calculated steps on ideal slabs, and no forecast of whether or where a film grows, even where the methods agree. A rule that we built on such steps called 22 of 50 published cases of selective deposition rightly (44%), where always saying “no selectivity” gets 25."], "members": [{"member": "bare Cu(111)", "r²SCAN+rVV10": -0.74, "rev-vdW-DF2": -0.64, "optB88-vdW": -0.95}, {"member": "bare Ru(0001)", "r²SCAN+rVV10": -0.76, "rev-vdW-DF2": -0.64, "optB88-vdW": -0.95}, {"member": "bare W(110)", "r²SCAN+rVV10": -0.75, "rev-vdW-DF2": -0.62, "optB88-vdW": -0.94}], "agreement": {"margin": 0.1, "all methods": {"on_each_member's_sign": {"agree": 3, "disagree": 0}, "on_each_pair's_order": {"agree": 0, "disagree": 0, "too_close_to_tell": 3}}, "rev-vdW-DF2 against r²SCAN+rVV10": {"on_each_member's_sign": {"agree": 3, "disagree": 0}, "on_each_pair's_order": {"agree": 0, "disagree": 0, "too_close_to_tell": 3}, "mean_difference": 0.117, "mean_absolute_difference_as_percent_of_the_mean_size": 15.6, "mean_absolute_difference_in_changes_between_members_as_percent_of_their_mean_size": null}, "optB88-vdW against r²SCAN+rVV10": {"on_each_member's_sign": {"agree": 3, "disagree": 0}, "on_each_pair's_order": {"agree": 0, "disagree": 0, "too_close_to_tell": 3}, "mean_difference": -0.197, "mean_absolute_difference_as_percent_of_the_mean_size": 26.2, "mean_absolute_difference_in_changes_between_members_as_percent_of_their_mean_size": null}}}, {"quantity": "the energy of the fastest reaction's top on the full layer, from the reactants, in eV", "methods_and_checks": ["Plane-wave PAW DFT on slabs in the DFT code. Learned potentials proposed the structures, r²SCAN+rVV10 converged them, and any other method is a single point on those. Energies have no zero-point terms. Each member has the fastest of its searched reactions, by transition-state theory at 250 °C and 10 Pa, so the sort can change along the series. A product can fall back until its by-product leaves, or until a further step uses it up, which is assumed to take a second. An H atom that splits off an arriving molecule on a metal is assumed not to return. The layer is one packing in a small periodic cell, on an ideal slab, and a missing molecule repeats in every cell. A real layer has a range of gaps, and boundaries and dirt, and can spread aside to make room. A co-reactant can also change it, as by hydrolysing a silane's remaining ligands. So these numbers don't say whether a real film grows. No barrier in a layer has been checked against a measurement. Forty cases on layers were searched again, from another seed and with twice the effort. In r²SCAN+rVV10, 76 bound states moved by 0.06 eV on average (5% of the binding), and three were lower by 0.2 to 0.9 eV. 126 reactions' tops moved by 0.15 eV (13% of their mean distance from the gas's level): 12 were lower by 0.2 to 1.3 eV, and 14 higher by 0.2 to 1.0. So the fastest rate at 250 °C moved over a hundredfold on 17 of 75 faces. Both searches share their potentials and their rules for sites, and can miss the same path. These are calculated steps on ideal slabs, and no forecast of whether or where a film grows, even where the methods agree. A rule that we built on such steps called 22 of 50 published cases of selective deposition rightly (44%), where always saying “no selectivity” gets 25."], "members": [{"member": "bare Cu(111)", "note": "Hf(NEtMe)₄ → C₁₂H₃₁HfN₄* + H*, by C–H scission. Somewhere on its path inhibitors have moved across the face, with no barrier calculated for that.", "r²SCAN+rVV10": 1.94, "rev-vdW-DF2": 2.24, "optB88-vdW": 1.94}, {"member": "bare Ru(0001)", "note": "Hf(NEtMe)₄ → C₁₂H₃₁HfN₄* + H*, by C–H scission. Its top is a constrained structure, and no saddle.", "r²SCAN+rVV10": 2.91, "rev-vdW-DF2": 3.12, "optB88-vdW": 2.88}, {"member": "bare W(110)", "note": "Hf(NEtMe)₄ → C₁₂H₃₁HfN₄* + H*, by C–H scission. Somewhere on its path inhibitors have moved across the face, with no barrier calculated for that.", "r²SCAN+rVV10": 1.41, "rev-vdW-DF2": 1.59, "optB88-vdW": 1.3}], "agreement": {"margin": 0.1, "all methods": {"on_each_member's_sign": {"agree": 3, "disagree": 0}, "on_each_pair's_order": {"agree": 3, "disagree": 0}}, "rev-vdW-DF2 against r²SCAN+rVV10": {"on_each_member's_sign": {"agree": 3, "disagree": 0}, "on_each_pair's_order": {"agree": 3, "disagree": 0}, "mean_difference": 0.23, "mean_absolute_difference_as_percent_of_the_mean_size": 11.0, "mean_absolute_difference_in_changes_between_members_as_percent_of_their_mean_size": 8.0}, "optB88-vdW against r²SCAN+rVV10": {"on_each_member's_sign": {"agree": 3, "disagree": 0}, "on_each_pair's_order": {"agree": 3, "disagree": 0}, "mean_difference": -0.0467, "mean_absolute_difference_as_percent_of_the_mean_size": 2.2, "mean_absolute_difference_in_changes_between_members_as_percent_of_their_mean_size": 7.3}}}, {"quantity": "the whole precursor's adsorption energy on the layer with one molecule missing, in eV", "methods_and_checks": ["Plane-wave PAW DFT on slabs in the DFT code. Learned potentials proposed the structures, r²SCAN+rVV10 converged them, and any other method is a single point on those. Energies have no zero-point terms. Each member has the fastest of its searched reactions, by transition-state theory at 250 °C and 10 Pa, so the sort can change along the series. A product can fall back until its by-product leaves, or until a further step uses it up, which is assumed to take a second. An H atom that splits off an arriving molecule on a metal is assumed not to return. The layer is one packing in a small periodic cell, on an ideal slab, and a missing molecule repeats in every cell. A real layer has a range of gaps, and boundaries and dirt, and can spread aside to make room. A co-reactant can also change it, as by hydrolysing a silane's remaining ligands. So these numbers don't say whether a real film grows. No barrier in a layer has been checked against a measurement. Forty cases on layers were searched again, from another seed and with twice the effort. In r²SCAN+rVV10, 76 bound states moved by 0.06 eV on average (5% of the binding), and three were lower by 0.2 to 0.9 eV. 126 reactions' tops moved by 0.15 eV (13% of their mean distance from the gas's level): 12 were lower by 0.2 to 1.3 eV, and 14 higher by 0.2 to 1.0. So the fastest rate at 250 °C moved over a hundredfold on 17 of 75 faces. Both searches share their potentials and their rules for sites, and can miss the same path. These are calculated steps on ideal slabs, and no forecast of whether or where a film grows, even where the methods agree. A rule that we built on such steps called 22 of 50 published cases of selective deposition rightly (44%), where always saying “no selectivity” gets 25."], "members": [{"member": "bare Cu(111)", "r²SCAN+rVV10": -1.14, "rev-vdW-DF2": -0.89, "optB88-vdW": -1.31}, {"member": "bare Ru(0001)", "r²SCAN+rVV10": -0.66, "rev-vdW-DF2": -0.53, "optB88-vdW": -0.82}, {"member": "bare W(110)", "r²SCAN+rVV10": -0.86, "rev-vdW-DF2": -0.7, "optB88-vdW": -1.06}], "agreement": {"margin": 0.1, "all methods": {"on_each_member's_sign": {"agree": 3, "disagree": 0}, "on_each_pair's_order": {"agree": 3, "disagree": 0}}, "rev-vdW-DF2 against r²SCAN+rVV10": {"on_each_member's_sign": {"agree": 3, "disagree": 0}, "on_each_pair's_order": {"agree": 3, "disagree": 0}, "mean_difference": 0.18, "mean_absolute_difference_as_percent_of_the_mean_size": 20.3, "mean_absolute_difference_in_changes_between_members_as_percent_of_their_mean_size": 25.0}, "optB88-vdW against r²SCAN+rVV10": {"on_each_member's_sign": {"agree": 3, "disagree": 0}, "on_each_pair's_order": {"agree": 3, "disagree": 0}, "mean_difference": -0.177, "mean_absolute_difference_as_percent_of_the_mean_size": 19.9, "mean_absolute_difference_in_changes_between_members_as_percent_of_their_mean_size": 8.3}}}, {"quantity": "the energy of the fastest reaction's top on the layer with one molecule missing, from the reactants, in eV", "methods_and_checks": ["Plane-wave PAW DFT on slabs in the DFT code. Learned potentials proposed the structures, r²SCAN+rVV10 converged them, and any other method is a single point on those. Energies have no zero-point terms. Each member has the fastest of its searched reactions, by transition-state theory at 250 °C and 10 Pa, so the sort can change along the series. A product can fall back until its by-product leaves, or until a further step uses it up, which is assumed to take a second. An H atom that splits off an arriving molecule on a metal is assumed not to return. The layer is one packing in a small periodic cell, on an ideal slab, and a missing molecule repeats in every cell. A real layer has a range of gaps, and boundaries and dirt, and can spread aside to make room. A co-reactant can also change it, as by hydrolysing a silane's remaining ligands. So these numbers don't say whether a real film grows. No barrier in a layer has been checked against a measurement. Forty cases on layers were searched again, from another seed and with twice the effort. In r²SCAN+rVV10, 76 bound states moved by 0.06 eV on average (5% of the binding), and three were lower by 0.2 to 0.9 eV. 126 reactions' tops moved by 0.15 eV (13% of their mean distance from the gas's level): 12 were lower by 0.2 to 1.3 eV, and 14 higher by 0.2 to 1.0. So the fastest rate at 250 °C moved over a hundredfold on 17 of 75 faces. Both searches share their potentials and their rules for sites, and can miss the same path. These are calculated steps on ideal slabs, and no forecast of whether or where a film grows, even where the methods agree. A rule that we built on such steps called 22 of 50 published cases of selective deposition rightly (44%), where always saying “no selectivity” gets 25."], "members": [{"member": "bare Cu(111)", "note": "Hf(NEtMe)₄ → C₁₂H₃₁HfN₄* + H*, by C–H scission.", "r²SCAN+rVV10": 0.71, "rev-vdW-DF2": 1.05, "optB88-vdW": 0.7}, {"member": "bare Ru(0001)", "note": "Hf(NEtMe)₄ → C₁₂H₃₁HfN₄* + H*, by C–H scission. Somewhere on its path inhibitors have moved across the face, with no barrier calculated for that.", "r²SCAN+rVV10": 0.51, "rev-vdW-DF2": 0.86, "optB88-vdW": 0.67}, {"member": "bare W(110)", "note": "Hf(NEtMe)₄ → C₁₂H₃₁HfN₄* + H*, by C–H scission.", "r²SCAN+rVV10": 0.72, "rev-vdW-DF2": 0.98, "optB88-vdW": 0.72}], "agreement": {"margin": 0.1, "all methods": {"on_each_member's_sign": {"agree": 3, "disagree": 0}, "on_each_pair's_order": {"agree": 0, "disagree": 0, "too_close_to_tell": 3}}, "rev-vdW-DF2 against r²SCAN+rVV10": {"on_each_member's_sign": {"agree": 3, "disagree": 0}, "on_each_pair's_order": {"agree": 2, "disagree": 0, "too_close_to_tell": 1}, "mean_difference": 0.317, "mean_absolute_difference_as_percent_of_the_mean_size": 49.0, "mean_absolute_difference_in_changes_between_members_as_percent_of_their_mean_size": 42.9}, "optB88-vdW against r²SCAN+rVV10": {"on_each_member's_sign": {"agree": 3, "disagree": 0}, "on_each_pair's_order": {"agree": 0, "disagree": 0, "too_close_to_tell": 3}, "mean_difference": 0.05, "mean_absolute_difference_as_percent_of_the_mean_size": 8.8, "mean_absolute_difference_in_changes_between_members_as_percent_of_their_mean_size": 81.0}}}]}